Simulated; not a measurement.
{"material": "P2₁/c LaVO₄(001) on C2/m HgCdO₂(100)", "family": "junctions of semiconductors and insulators", "design": {"substrate": "HgCdO2", "film": "LaVO4", "fit": 1}, "method": "One abrupt interface between two stoichiometric slabs in vacuum, at 0 K, with the film strained to the substrate. Indices are on the axes of each space group's standard setting. Each crystal was relaxed beforehand in r²SCAN+rVV10 in VASP. The learned potential PET-MAD ranked its faces and endings, and with D3 chose the arrangement, and but for magnetic metals and some other magnets set the film's thinning and inner displacements and each slab's far face, which DFT holds as they are. r²SCAN+rVV10 in our DFT code (PAW, 480 eV, dipole correction) relaxed up to 6 Å on each side of the interface, and the same atoms of each slab alone, for up to three pairs of endings. The values are those of the pair with the highest work of separation less the cost of its two cuts, which is the potential's less what the bare slabs gain in DFT. Band edges are those of the unstrained bulk crystals in HSE06, plus any spin–orbit shift from r²SCAN in VASP, lined up by the atoms' potentials in each slab's middle, and followed to the interface along any field there.", "check_against_measurements": {"summary": "The valence offsets were compared with published measurements on 103 pairs, whatever face was measured, and the conduction offsets on 40, many of them derived from measured gaps. They were 0.91 and 0.93 eV off (root mean square). Half of the valence offsets were within 0.38 eV, but 19 missed by over 1 eV, and the worst by 3.9 eV. Sorted afterwards, those with a face that is said to be made neutral by a partly filled plane, or with a warning of a field, did no better than predicting no change, and those with a gap of over 6 eV were about 1.2 eV off. The work and the dipole are unchecked. About a fifth of the library was added after this comparison: most of its magnets, ordered alloys and semimetals, every crystal of over 24 atoms, and those with Pr, Nd or a noble gas.", "properties": {"valence offset": {"bar": "missed, with a mean error in a change of 0.92 eV, against a bar of 0.35 and 1.76 for predicting no change", "least_change_taken_as_resolved": "0.95 eV"}, "conduction offset": {"bar": "missed, with a mean error in a change of 0.70 eV, against a bar of 0.35 and 1.42 for predicting no change", "least_change_taken_as_resolved": "0.95 eV"}}}, "known_limit": "Our DFT code often warns that a k-mesh, which is shifted off Γ, lacks the crystal's symmetry. For 107 bulk crystals with that warning, the HSE06 gaps were within 0.1 eV of VASP's. Its effect on the slabs is untested.", "warnings": ["Nothing tests how far the two crystals would react in time, or whether this interface could be grown. Other faces, endings or oxygen contents can give very different values."], "substrate": {"formula": "HgCdO2", "space_group": "C2/m", "lattice_lengths_A": [6.019, 3.463, 6.466], "face": "(100)", "cells_in_the_ending": 1, "outer_planes_before_relaxing": "O, HgCd at 0.7 Å, O at 1.4 Å, O at 2.9 Å", "on_the_relaxed_bare_face": "each element's outermost atom lies at a depth of 0.0 Å for O, 0.5 Å for Hg and 0.6 Å for Cd", "hse06_gap_eV": 1.85, "r2scan_rvv10_gap_without_spin_orbit_coupling_eV": 0.79, "spin_orbit_coupling_included": true, "bare_ionisation_energy_eV": 6.46, "bare_electron_affinity_eV": 4.61}, "film": {"formula": "LaVO4", "space_group": "P2_1/c", "lattice_lengths_A": [6.707, 7.258, 8.361], "face": "(001)", "cells_in_the_ending": 1, "outer_planes_before_relaxing": "O, O₂ at 0.7 Å, LaV at 1.3 Å, LaO₂ at 1.6 Å", "on_the_relaxed_bare_face": "each element's outermost atom lies at a depth of 0.0 Å for O, 1.1 Å for V and 1.5 Å for La", "note": "The lattice lengths are the unstrained crystal's, and the bare levels the strained film's.", "hse06_gap_eV": 5.12, "r2scan_rvv10_gap_without_spin_orbit_coupling_eV": 3.9, "spin_orbit_coupling_included": true, "bare_ionisation_energy_eV": 8.6, "bare_electron_affinity_eV": 3.48}, "fit": "1 cell of LaVO₄(001) on 2 of HgCdO₂(100), with [100] along [001], in 44.8 Å² and 136 atoms; the film is strained by −3.6% and −4.6% in the plane and +4.3% along its normal", "values": {"valence_offset_eV": -1.44, "conduction_offset_eV": 1.83, "work_of_separation_J_per_m2": 0.99, "shortest_distance_across_A": 2.23, "interface_dipole_eV": 0.7, "alignment": "straddling (type I), with the lower conduction edge in HgCdO₂ and the higher valence edge in HgCdO₂"}, "standard_errors": {}, "definitions": {"valence_offset_eV": "The film's valence edge less the substrate's.", "conduction_offset_eV": "The film's conduction edge less the substrate's.", "work_of_separation_J_per_m2": "The energy to part the interface into two relaxed slabs, with the film still strained.", "shortest_distance_across_A": "The shortest distance between an atom of the substrate and one of the film.", "interface_dipole_eV": "How far joining raises the film's levels against the substrate's, from where a common vacuum level puts them."}, "search": ["the learned potential PET-MAD, with D3's dispersion, relaxed 32 placings, and has a work of separation of 0.96 J/m² for this one", "HgCdO₂ ends, before relaxing and in one cell of its face, in O, HgCd at 0.7 Å, O at 1.4 Å, O at 2.9 Å", "LaVO₄ ends, before relaxing and in one cell of its face, in O, O₂ at 0.7 Å, LaV at 1.3 Å, LaO₂ at 1.6 Å"], "other_endings": [], "bonding": "shortest distance across 2.23 Å (O–Cd, the film's atom first); contacts within 1.17 times their covalent radii and 0.7 Å of both atoms' shortest: O–Cd 2.2 per nm² at 2.23 Å, La–O 4.5 per nm² at 2.63 Å", "structure": {"cell_A": [[0.0, 6.466, 0.0], [-6.927, 0.0, 0.0], [0.0, 0.0, 57.6]], "symbols": "O Hg Cd O O Hg Cd O O Hg Cd O O Hg Cd O O Hg Cd O O Hg Cd O O Hg Cd O O Hg Cd O O Hg Cd O O Hg Cd O O Hg Cd O O Hg Cd O O Hg Cd O O Hg Cd O O Hg Cd O O Hg Cd O O O O V La O O La V O O O O O O V La O O La V O O O O O O V La O O La V O O O O O O V La O O La V O O O O O O V La O O La V O O O O O O V La O O La V O O O", "substrate_atoms": 64, "positions_from_the_learned_potential_A": [[-1.73, 3.6, 6.95], [-1.73, 5.49, 7.48], [-3.46, 2.37, 7.58], [-1.73, 0.92, 8.03], [-3.46, 2.71, 9.83], [-3.46, 4.57, 10.44], [-1.73, 1.33, 10.36], [-3.46, 6.44, 11.03], [-1.73, 1.89, 12.6], [-1.73, 3.76, 13.29], [-3.46, 0.53, 13.29], [-1.73, 5.63, 13.97], [-3.46, 1.14, 15.52], [-3.46, 3.01, 16.2], [-1.73, 6.24, 16.2], [-3.46, 4.88, 16.89], [-1.73, 0.39, 18.43], [-1.73, 2.26, 19.12], [-3.46, 5.49, 19.12], [-1.73, 4.12, 19.8], [-3.46, 6.1, 21.34], [-3.46, 1.5, 22.03], [-1.73, 4.74, 22.03], [-3.46, 3.37, 22.72], [-1.73, 5.28, 24.29], [-1.73, 0.68, 24.88], [-3.51, 3.95, 24.93], [-1.73, 2.56, 25.46], [-3.54, 4.56, 27.17], [-3.46, 6.44, 27.79], [-1.73, 3.17, 27.57], [-3.34, 1.84, 28.54], [-5.19, 3.6, 6.95], [-5.19, 5.49, 7.48], [-0.0, 2.37, 7.58], [-5.2, 0.92, 8.03], [-6.93, 2.71, 9.83], [-6.93, 4.57, 10.44], [-5.2, 1.33, 10.36], [-0.0, 6.44, 11.03], [-5.19, 1.89, 12.6], [-5.19, 3.76, 13.29], [0.0, 0.53, 13.29], [-5.19, 5.63, 13.97], [0.0, 1.14, 15.52], [0.0, 3.01, 16.2], [-5.19, 6.24, 16.2], [0.0, 4.88, 16.89], [-5.19, 0.39, 18.43], [-5.19, 2.26, 19.12], [0.0, 5.49, 19.12], [-5.19, 4.12, 19.8], [0.0, 6.1, 21.34], [0.0, 1.5, 22.03], [-5.19, 4.74, 22.03], [0.0, 3.37, 22.72], [-5.19, 5.35, 24.24], [-5.2, 0.72, 24.99], [-6.87, 3.95, 24.92], [-5.2, 2.54, 25.73], [-6.82, 4.5, 27.16], [-0.0, 6.33, 27.91], [-5.2, 3.12, 27.99], [-0.14, 1.68, 28.7], [-6.51, 3.58, 50.65], [-5.01, 1.2, 49.95], [-2.6, 3.07, 49.87], [-6.28, 2.28, 49.6], [-6.35, 5.47, 49.17], [-4.06, 5.29, 49.0], [-0.64, 1.11, 49.41], [-2.92, 0.96, 48.66], [-2.86, 4.12, 48.63], [-5.99, 3.16, 48.16], [-1.58, 5.2, 48.29], [-3.13, 3.11, 47.27], [-4.88, 0.82, 47.08], [-6.52, 5.23, 46.42], [-2.15, 0.56, 46.33], [-5.28, 6.23, 45.82], [-5.2, 2.98, 45.81], [-0.6, 2.77, 45.48], [-4.09, 5.1, 45.38], [-1.75, 4.88, 45.16], [-1.81, 1.64, 45.07], [-5.64, 0.81, 44.55], [-3.07, 2.63, 44.52], [-1.47, 0.62, 43.78], [-6.76, 4.87, 43.6], [-5.17, 2.87, 42.85], [-2.6, 4.69, 42.83], [-6.4, 3.87, 42.29], [-6.48, 0.62, 42.19], [-4.13, 0.4, 41.97], [-0.69, 2.74, 41.86], [-3.02, 2.53, 41.66], [-2.92, 5.74, 41.54], [-6.0, 4.94, 41.04], [-1.68, 0.3, 41.0], [-3.3, 4.71, 40.24], [-4.93, 2.54, 40.07], [-6.55, 0.49, 39.31], [-2.23, 2.3, 39.27], [-5.31, 1.51, 38.77], [-5.22, 4.72, 38.65], [-0.63, 4.51, 38.45], [-4.11, 0.39, 38.34], [-1.76, 0.16, 38.12], [-1.83, 3.37, 38.02], [-5.64, 2.56, 37.49], [-3.07, 4.38, 37.46], [-1.47, 2.37, 36.71], [-6.76, 0.16, 36.53], [-5.17, 4.61, 35.79], [-2.6, 6.44, 35.76], [-6.41, 5.61, 35.23], [-6.49, 2.37, 35.14], [-4.15, 2.12, 34.87], [-0.71, 4.49, 34.83], [-3.04, 4.23, 34.51], [-2.93, 0.98, 34.46], [-6.07, 0.24, 33.98], [-1.67, 1.97, 33.95], [-3.33, 6.31, 33.25], [-5.17, 4.15, 32.98], [-6.64, 2.12, 31.81], [-2.28, 3.94, 32.16], [-5.31, 3.14, 31.6], [-5.28, 6.35, 31.7], [-0.66, 6.13, 31.22], [-4.07, 1.97, 31.51], [-1.84, 1.79, 30.65], [-1.93, 5.02, 30.91], [-5.38, 4.17, 30.27], [-3.18, 6.08, 30.43], [-1.52, 3.99, 29.65]], "relaxed_positions_A": [[-1.73, 3.6, 6.95], [-1.73, 5.49, 7.48], [-3.46, 2.37, 7.58], [-1.73, 0.92, 8.03], [-3.46, 2.71, 9.83], [-3.46, 4.57, 10.44], [-1.73, 1.33, 10.36], [-3.46, 6.44, 11.03], [-1.73, 1.89, 12.6], [-1.73, 3.76, 13.29], [-3.46, 0.53, 13.29], [-1.73, 5.63, 13.97], [-3.46, 1.14, 15.52], [-3.46, 3.01, 16.2], [-1.73, 6.24, 16.2], [-3.46, 4.88, 16.89], [-1.73, 0.39, 18.43], [-1.73, 2.26, 19.12], [-3.46, 5.49, 19.12], [-1.73, 4.12, 19.8], [-3.46, 6.1, 21.34], [-3.46, 1.5, 22.03], [-1.73, 4.74, 22.03], [-3.46, 3.37, 22.72], [-1.73, 5.28, 24.28], [-1.73, 0.69, 24.88], [-3.51, 3.96, 24.94], [-1.73, 2.58, 25.45], [-3.54, 4.56, 27.16], [-3.47, 6.44, 27.8], [-1.72, 3.17, 27.56], [-3.35, 1.86, 28.52], [-5.19, 3.6, 6.95], [-5.19, 5.49, 7.48], [-0.0, 2.37, 7.58], [-5.2, 0.92, 8.03], [-6.93, 2.71, 9.83], [-6.93, 4.57, 10.44], [-5.2, 1.33, 10.36], [-0.0, 6.44, 11.03], [-5.19, 1.89, 12.6], [-5.19, 3.76, 13.29], [0.0, 0.53, 13.29], [-5.19, 5.63, 13.97], [0.0, 1.14, 15.52], [0.0, 3.01, 16.2], [-5.19, 6.24, 16.2], [0.0, 4.88, 16.89], [-5.19, 0.39, 18.43], [-5.19, 2.26, 19.12], [0.0, 5.49, 19.12], [-5.19, 4.12, 19.8], [0.0, 6.1, 21.34], [0.0, 1.5, 22.03], [-5.19, 4.74, 22.03], [0.0, 3.37, 22.72], [-5.19, 5.35, 24.24], [-5.2, 0.72, 24.98], [-6.87, 3.95, 24.92], [-5.2, 2.56, 25.72], [-6.83, 4.5, 27.15], [-0.01, 6.34, 27.91], [-5.2, 3.14, 28.0], [-0.13, 1.71, 28.68], [-6.51, 3.59, 50.64], [-5.01, 1.21, 49.94], [-2.6, 3.07, 49.86], [-6.29, 2.29, 49.6], [-6.35, 5.48, 49.16], [-4.07, 5.29, 48.99], [-0.65, 1.12, 49.4], [-2.92, 0.97, 48.65], [-2.86, 4.13, 48.63], [-5.99, 3.17, 48.15], [-1.58, 5.21, 48.29], [-3.13, 3.12, 47.26], [-4.88, 0.83, 47.07], [-6.52, 5.24, 46.41], [-2.15, 0.57, 46.33], [-5.28, 6.24, 45.81], [-5.2, 2.98, 45.8], [-0.6, 2.78, 45.47], [-4.09, 5.1, 45.38], [-1.75, 4.89, 45.15], [-1.82, 1.65, 45.07], [-5.65, 0.82, 44.55], [-3.07, 2.64, 44.52], [-1.47, 0.63, 43.77], [-6.76, 4.88, 43.6], [-5.17, 2.87, 42.85], [-2.6, 4.7, 42.82], [-6.41, 3.88, 42.28], [-6.48, 0.63, 42.18], [-4.13, 0.4, 41.96], [-0.69, 2.75, 41.85], [-3.03, 2.54, 41.66], [-2.92, 5.75, 41.53], [-6.0, 4.95, 41.03], [-1.68, 0.3, 40.99], [-3.3, 4.72, 40.24], [-4.94, 2.55, 40.06], [-6.55, 0.5, 39.31], [-2.23, 2.31, 39.27], [-5.31, 1.52, 38.77], [-5.22, 4.73, 38.64], [-0.63, 4.52, 38.45], [-4.11, 0.39, 38.34], [-1.76, 0.17, 38.12], [-1.83, 3.38, 38.02], [-5.65, 2.56, 37.48], [-3.07, 4.38, 37.45], [-1.47, 2.38, 36.7], [-6.76, 0.16, 36.53], [-5.17, 4.62, 35.78], [-2.6, 6.45, 35.75], [-6.41, 5.62, 35.22], [-6.48, 2.38, 35.15], [-4.14, 2.13, 34.84], [-0.71, 4.5, 34.83], [-3.04, 4.24, 34.53], [-2.93, 0.99, 34.45], [-6.06, 0.26, 33.98], [-1.65, 1.97, 33.94], [-3.33, 6.32, 33.24], [-5.18, 4.17, 32.97], [-6.65, 2.13, 31.79], [-2.29, 3.96, 32.14], [-5.32, 3.16, 31.59], [-5.28, 6.37, 31.7], [-0.67, 6.15, 31.19], [-4.07, 1.99, 31.51], [-1.84, 1.81, 30.67], [-1.94, 5.03, 30.89], [-5.39, 4.19, 30.26], [-3.2, 6.09, 30.4], [-1.53, 4.0, 29.63]], "largest_force_eV_per_A": 0.076}, "notes_on_the_results": {"warnings": ["In the slab of LaVO₄, the elements' potentials have shifted from the bulk's by amounts that differ by 0.45 eV, and their mean places its edges."]}, "run_times": ["structure search with the learned potential PET-MAD and D3 (136 atoms): 256 s on 16 vCPUs (AMD EPYC).", "r²SCAN+rVV10 potentials and edges of a bulk crystal in our DFT code, 2 runs (4 to 24 atoms): 4 to 20 s each on 16 vCPUs (AMD EPYC).", "HSE06 band edges of a bulk crystal in our DFT code (4 atoms): 6 s on 16 vCPUs (AMD EPYC).", "HSE06 band edges of a bulk crystal in our DFT code (24 atoms): 9 s on 60 vCPUs (AMD EPYC).", "r²SCAN+rVV10 relaxation of a slab in our DFT code, 3 runs (64 to 136 atoms): 52 to 286 s each on 16 vCPUs (AMD EPYC).", "r²SCAN+rVV10 single point of a slab in our DFT code, 3 runs (64 to 136 atoms): 50 to 253 s each on 16 vCPUs (AMD EPYC)."]}